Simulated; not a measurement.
{"series": "Local modes of Al_Y–Zr_Y in bixbyite Y₂O₃, by charge", "what_changes": "the charge", "about": "These values are gathered from the members' own records, and the series may have further members that aren't given here. A pair of members is compared in the methods that have both. The methods disagree on it if two put it in opposite orders, each by more than any stated margin, and it's otherwise too close to tell if one is within that margin. Signs are counted likewise. A percentage is null where the mean size is within the margin. Agreement between methods doesn't show that they're right.", "quantities": [{"quantity": "the harmonic wavenumber of the highest local vibrational mode of the defect's light atoms and their neighbours, in cm⁻¹", "methods_and_checks": ["Plane-wave PAW DFT in VASP, by finite displacements, in cells of 64 to 224 sites. Each method relaxes the defect itself, on one fixed lattice. A mode counts as local only outside the host's phonon bands, so a defect with none may still vibrate faster than one whose mode lies in a gap between them. Another method's value is for the mode that is highest in r²SCAN, though it may not be that method's own highest. It's r²SCAN's value times their ratio, which may be from a smaller cell or fewer k-points. A small v is a vacancy. For modes of heavier atoms, r²SCAN passed a check against 45 measured lines in semiconductors, with none in an oxide. It found no mode for one. Its harmonic values of the rest were 2.0% off on average and 9% at worst, and its changes between defects in one host were 8% off, with the right sign in 269 of the 270 that were over 3%. HSE06 was about 2% off, and PBEsol and RPBE 3 to 4% too low."], "members": [{"member": "-1", "note": "In r²SCAN it lies 6% above the host's phonon bands. The light atom with the largest share is Al (23%), which is nearest to O at 1.82 Å and O at 1.85 Å. Its form may be metastable in r²SCAN. The defect has another mode, which lies higher and above the bands, but has no value here.", "r²SCAN": 659.0, "HSE06": 650.0, "PBEsol": 623.0, "RPBE": 642.0}, {"member": "+1", "note": "In r²SCAN it lies 10% above the host's phonon bands. The light atom with the largest share is Al (26%), which is nearest to O at 1.81 Å and O at 1.82 Å. Its form may be metastable in r²SCAN. The defect has another mode, which lies higher and above the bands, but has no value here.", "r²SCAN": 679.0, "HSE06": 674.0, "PBEsol": 646.0, "RPBE": 656.0}, {"member": "+2", "note": "In r²SCAN it lies 1% above the host's phonon bands, but so near them that the longest longitudinal optical waves, which the cell lacks, may reach it. The light atom with the largest share is Al (14%), which is nearest to O at 1.84 Å and O at 1.84 Å. The defect has another mode, which lies higher and above the bands, but has no value here.", "r²SCAN": 626.0, "HSE06": 624.0, "PBEsol": 592.0, "RPBE": 610.0}], "agreement": {"margin": 10.0, "all methods": {"on_each_member's_sign": {"agree": 3, "disagree": 0}, "on_each_pair's_order": {"agree": 3, "disagree": 0}}, "HSE06 against r²SCAN": {"on_each_member's_sign": {"agree": 3, "disagree": 0}, "on_each_pair's_order": {"agree": 3, "disagree": 0}, "mean_difference": -5.33, "mean_absolute_difference_as_percent_of_the_mean_size": 0.8, "mean_absolute_difference_in_changes_between_members_as_percent_of_their_mean_size": 13.2}, "PBEsol against r²SCAN": {"on_each_member's_sign": {"agree": 3, "disagree": 0}, "on_each_pair's_order": {"agree": 3, "disagree": 0}, "mean_difference": -34.3, "mean_absolute_difference_as_percent_of_the_mean_size": 5.2, "mean_absolute_difference_in_changes_between_members_as_percent_of_their_mean_size": 5.7}, "RPBE against r²SCAN": {"on_each_member's_sign": {"agree": 3, "disagree": 0}, "on_each_pair's_order": {"agree": 3, "disagree": 0}, "mean_difference": -18.7, "mean_absolute_difference_as_percent_of_the_mean_size": 2.9, "mean_absolute_difference_in_changes_between_members_as_percent_of_their_mean_size": 13.2}}}]}